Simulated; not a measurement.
{"series": "Adsorption of H2S and the thiols, RSH, on 4H-SiC(0001), with one OH on each top Si atom", "what_changes": "the group R", "about": "These values are gathered from the members' own records, and the series may have further members that aren't given here. A pair of members is compared in the methods that have both. The methods disagree on it if two put it in opposite orders, each by more than any stated margin, and it's otherwise too close to tell if one is within that margin. Signs are counted likewise. A percentage is null where the mean size is within the margin. Agreement between methods doesn't show that they're right.", "quantities": [{"quantity": "adsorption energy, in eV", "methods_and_checks": ["Plane-wave PAW DFT, with one adsorbate in a periodic slab's cell. A learned potential proposed the poses, r²SCAN+rVV10 relaxed the best, and the other functionals took its lowest structure, which they relaxed again on metals and left as it was elsewhere, so another form may be lower in them. Each value is for the lowest structure found in which the adsorbate stays whole, counted from the clean slab and the free adsorbate, and is negative for binding. A member that reacted in every start, or in effect in its lowest structure, is missing. Reactions weren't searched for and no barrier was calculated, so a member with no remark on a lower product may be only metastable too. Members can also differ in their cell, as each one's coverage shows, and unlike surfaces in their slab's thickness and in how fully they're ended."], "members": [{"member": "H2S", "note": "1.0 per nm²; hydrogen-bonded; its class is unchecked against measurements", "r²SCAN+rVV10": -0.23, "rev-vdW-DF2": -0.2, "RPBE-D3": -0.21, "HSE06-D3": -0.25, "ωB97M-V": -0.22}, {"member": "MeSH", "note": "1.0 per nm²; hydrogen-bonded; its class is unchecked against measurements", "r²SCAN+rVV10": -0.31, "rev-vdW-DF2": -0.28, "RPBE-D3": -0.27, "HSE06-D3": -0.34, "ωB97M-V": -0.31}, {"member": "EtSH", "note": "1.0 per nm²; hydrogen-bonded; its class is unchecked against measurements", "r²SCAN+rVV10": -0.38, "rev-vdW-DF2": -0.33, "RPBE-D3": -0.35, "HSE06-D3": -0.4, "ωB97M-V": -0.39}, {"member": "BuSH", "note": "1.0 per nm²; hydrogen-bonded; its class is unchecked against measurements", "r²SCAN+rVV10": -0.54, "rev-vdW-DF2": -0.46, "RPBE-D3": -0.51, "HSE06-D3": -0.54, "ωB97M-V": -0.57}, {"member": "HexSH", "note": "0.6 per nm²; hydrogen-bonded; its class is unchecked against measurements", "r²SCAN+rVV10": -0.62, "rev-vdW-DF2": -0.55, "RPBE-D3": -0.58, "HSE06-D3": -0.63, "ωB97M-V": -0.66}, {"member": "PhSH", "note": "1.0 per nm²; hydrogen-bonded; its class is unchecked against measurements", "r²SCAN+rVV10": -0.6, "rev-vdW-DF2": -0.52, "RPBE-D3": -0.54, "HSE06-D3": -0.63, "ωB97M-V": -0.67}], "agreement": {"margin": 0.05, "all methods": {"on_each_member's_sign": {"agree": 6, "disagree": 0}, "on_each_pair's_order": {"agree": 12, "disagree": 0, "too_close_to_tell": 3}}, "rev-vdW-DF2 against r²SCAN+rVV10": {"on_each_member's_sign": {"agree": 6, "disagree": 0}, "on_each_pair's_order": {"agree": 13, "disagree": 0, "too_close_to_tell": 2}, "mean_difference": 0.0567, "mean_absolute_difference_as_percent_of_the_mean_size": 12.7, "mean_absolute_difference_in_changes_between_members_as_percent_of_their_mean_size": 14.1}, "RPBE-D3 against r²SCAN+rVV10": {"on_each_member's_sign": {"agree": 6, "disagree": 0}, "on_each_pair's_order": {"agree": 13, "disagree": 0, "too_close_to_tell": 2}, "mean_difference": 0.0367, "mean_absolute_difference_as_percent_of_the_mean_size": 8.2, "mean_absolute_difference_in_changes_between_members_as_percent_of_their_mean_size": 8.1}, "HSE06-D3 against r²SCAN+rVV10": {"on_each_member's_sign": {"agree": 6, "disagree": 0}, "on_each_pair's_order": {"agree": 14, "disagree": 0, "too_close_to_tell": 1}, "mean_difference": -0.0183, "mean_absolute_difference_as_percent_of_the_mean_size": 4.1, "mean_absolute_difference_in_changes_between_members_as_percent_of_their_mean_size": 7.0}, "ωB97M-V against r²SCAN+rVV10": {"on_each_member's_sign": {"agree": 6, "disagree": 0}, "on_each_pair's_order": {"agree": 14, "disagree": 0, "too_close_to_tell": 1}, "mean_difference": -0.0233, "mean_absolute_difference_as_percent_of_the_mean_size": 6.0, "mean_absolute_difference_in_changes_between_members_as_percent_of_their_mean_size": 18.1}}}]}